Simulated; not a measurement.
{"series": "Adsorption of XeF2 on monoclinic HfO₂(001)", "what_changes": "how the surface is ended", "about": "These values are gathered from the members' own records, and the series may have further members that aren't given here. A pair of members is compared in the methods that have both. The methods disagree on it if two put it in opposite orders, each by more than any stated margin, and it's otherwise too close to tell if one is within that margin. Signs are counted likewise. A percentage is null where the mean size is within the margin. Agreement between methods doesn't show that they're right.", "quantities": [{"quantity": "adsorption energy, in eV", "methods_and_checks": ["Plane-wave PAW DFT, with one adsorbate in a periodic slab's cell. A learned potential proposed the poses, r²SCAN+rVV10 relaxed the best, and the other functionals took its lowest structure, which they relaxed again on metals and left as it was elsewhere, so another form may be lower in them. Each value is for the lowest structure found in which the adsorbate stays whole, counted from the clean slab and the free adsorbate, and is negative for binding. A member that reacted in every start, or in effect in its lowest structure, is missing. Reactions weren't searched for and no barrier was calculated, so a member with no remark on a lower product may be only metastable too. Members can also differ in their cell, as each one's coverage shows, and unlike surfaces in their slab's thickness and in how fully they're ended."], "members": [{"member": "bare monoclinic HfO₂(001)", "note": "0.9 per nm²; F bonded to the surface's Hf at 2.22 Å; counted from a metastable form of the clean slab; the search also met a lower product of a reaction, at -4.75 eV in r²SCAN+rVV10; its class is unchecked against measurements", "r²SCAN+rVV10": -0.94, "rev-vdW-DF2": -0.76, "RPBE-D3": -0.6, "HSE06-D3": -0.86, "ωB97M-V": -0.96}, {"member": "fluorinated monoclinic HfO₂(001), with 7.6 bridging F per nm²", "note": "0.9 per nm²; F bonded to the surface's Hf at 2.21 Å; counted from a metastable form of the clean slab; the search also met a lower product of a reaction, at -1.63 eV in r²SCAN+rVV10; its class is unchecked against measurements", "r²SCAN+rVV10": -1.07, "rev-vdW-DF2": -0.87, "RPBE-D3": -0.71, "HSE06-D3": -1.0, "ωB97M-V": -1.14}, {"member": "aminated monoclinic HfO₂(001), with 3.8 bridging NH₂ and 3.8 bridging OH per nm²", "note": "0.9 per nm²; F bonded to the surface's Hf at 2.44 Å; counted from a metastable form of the clean slab; the search also met a lower product of a reaction, at -3.44 eV in r²SCAN+rVV10; its class is unchecked against measurements", "r²SCAN+rVV10": -0.63, "rev-vdW-DF2": -0.45, "RPBE-D3": -0.36, "HSE06-D3": -0.56, "ωB97M-V": -0.64}, {"member": "hydroxylated monoclinic HfO₂(001), with 7.6 bridging OH per nm²", "note": "0.9 per nm²; F bonded to the surface's Hf at 2.35 Å; the search also met a lower product of a reaction, at -1.86 eV in r²SCAN+rVV10; its class is unchecked against measurements", "r²SCAN+rVV10": -0.81, "rev-vdW-DF2": -0.63, "RPBE-D3": -0.52, "HSE06-D3": -0.72, "ωB97M-V": -0.83}], "agreement": {"margin": 0.05, "all methods": {"on_each_member's_sign": {"agree": 4, "disagree": 0}, "on_each_pair's_order": {"agree": 6, "disagree": 0}}, "rev-vdW-DF2 against r²SCAN+rVV10": {"on_each_member's_sign": {"agree": 4, "disagree": 0}, "on_each_pair's_order": {"agree": 6, "disagree": 0}, "mean_difference": 0.185, "mean_absolute_difference_as_percent_of_the_mean_size": 21.4, "mean_absolute_difference_in_changes_between_members_as_percent_of_their_mean_size": 4.1}, "RPBE-D3 against r²SCAN+rVV10": {"on_each_member's_sign": {"agree": 4, "disagree": 0}, "on_each_pair's_order": {"agree": 6, "disagree": 0}, "mean_difference": 0.315, "mean_absolute_difference_as_percent_of_the_mean_size": 36.5, "mean_absolute_difference_in_changes_between_members_as_percent_of_their_mean_size": 22.1}, "HSE06-D3 against r²SCAN+rVV10": {"on_each_member's_sign": {"agree": 4, "disagree": 0}, "on_each_pair's_order": {"agree": 6, "disagree": 0}, "mean_difference": 0.0775, "mean_absolute_difference_as_percent_of_the_mean_size": 9.0, "mean_absolute_difference_in_changes_between_members_as_percent_of_their_mean_size": 4.8}, "ωB97M-V against r²SCAN+rVV10": {"on_each_member's_sign": {"agree": 4, "disagree": 0}, "on_each_pair's_order": {"agree": 6, "disagree": 0}, "mean_difference": -0.03, "mean_absolute_difference_as_percent_of_the_mean_size": 3.5, "mean_absolute_difference_in_changes_between_members_as_percent_of_their_mean_size": 12.4}}}]}